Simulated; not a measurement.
{"formula": "Ac2Ta2O7Cl2", "space_group": "C2/m", "property": "effective masses", "method": {"name": "r²SCAN without spin–orbit coupling or phonons, as the bare bands' conductivity masses, averaged over each edge's carriers at 300 K", "program": "The DFT code and BoltzTraP2 26.3.1"}, "notes": ["A carrier's mass is the harmonic mean over directions.", "The distance to the next band is the least at one k-point, among the states within 0.1 eV of the edge.", "Spin–orbit coupling on its heavy atoms can change the masses markedly.", "Values are capped at 50 mₑ. A heavier mass is only rough, and the interpolation's noise can make it far too light.", "Coordinates of k are in the reciprocal axes of the conventional cell.", "The remaining notes are on the crystal's structure and ground state.", "In a wide-gap oxide of Ti, V, Nb, Ta, Mo or W, the gap in r²SCAN is typically 0 to 15% below the measured edge of absorption, by our tests."], "caution": "Some of these results are doubtful; see the notes after them.", "structure": {"cell": {"a": 15.77, "b": 4.001, "c": 7.088, "beta": 112.62}, "sites": [["Ac", "4i", 0.3134, 0, 0.3344], ["Ta", "4i", 0.0328, 0, 0.29], ["O", "2a", 0, 0, 0], ["O", "4i", 0.0768, 0, 0.649], ["O", "4i", 0.1667, 0, 0.4185], ["O", "4i", 0.4611, 0, 0.6776], ["Cl", "4i", 0.3244, 0, 0.9272]], "relaxed_in": "r²SCAN", "starting_structure": "a guess, made by putting other elements into another crystal's structure, and relaxing or resizing it with learned potentials"}, "values": {"electron_mass_mₑ": 3.1, "electron_masses_by_direction_mₑ": {"along b": 1.2, "at 15° from the normal to the bc plane": 11, "at 15° from c": 22}, "electron_density_of_states_mass_mₑ": 4.1, "effective_density_of_conduction_states_at_300_K_per_cm3": 2.1e+20, "conduction_bottom_at": "zone-boundary point k = (1, 0, −0.5)", "distance_to_the_next_conduction_band_eV": 0.5, "hole_mass_mₑ": 3.1, "hole_masses_by_direction_mₑ": {"along b": 1.1, "at 11° from [10−1]": 39, "at 30° from the normal to the ab plane": "over 50"}, "hole_density_of_states_mass_mₑ": 8.3, "effective_density_of_valence_states_at_300_K_per_cm3": 6e+20, "valence_top_at": "near k = (0.07, 0.49, −0.04)", "distance_to_the_next_valence_band_eV": 0.14}, "ground_state": {"method": "r²SCAN", "program": "dft", "energy_above_hull_meV_per_atom": 23, "magnetic_order": "none"}, "notes_on_the_results": {"notes": ["Holes, whose edge lies at a point near k = (0.07, 0.49, −0.04): 1.07 mₑ along b, 39.2 at 11° from [10−1] and 72 at 30° from the normal to the ab plane, with a harmonic mean of 3.08. Their density-of-states mass, with all bands and valleys, is 8.26 mₑ. At the edge's own wavevector, the next band lies 0.33 eV lower. Among the states within 0.1 eV of the edge, that vertical distance falls to about 0.14 eV.", "HSE06 puts the valence top at zone-boundary point k = (0.5, 0.5, 0), so the holes' masses may differ from these."], "on_the_method": {"known_error": "We have no test on bands as narrow as its electrons' and holes', whose masses depend strongly on the functional, and whose real carriers often hop as small polarons."}}, "run_times": {"this_property": ["r²SCAN single point with band energies, 5 runs (13 atoms, 48 k-points): from 5 s (bands at 72 k-points) to 36 s (bands at 320 k-points) on 16 vCPUs, summing to 1.8 min.", "r²SCAN single point with band energies (13 atoms, 48 k-points, bands at 1 k-point): 16 s on 4 vCPUs (Intel Xeon).", "BoltzTraP2, band interpolation and Boltzmann transport (13 atoms, 5 bands, 582 irreducible k-points): 9 s on 4 vCPUs (AMD EPYC).", "Together these used 31 vCPU-minutes."]}}